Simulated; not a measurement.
{"material": "Fm-3m Cu(111) on Pnma LaAsTe(101)", "family": "metals on semiconductors and insulators", "design": {"substrate": "LaAsTe", "film": "Cu", "fit": 1}, "method": "One abrupt interface between two stoichiometric slabs in vacuum, at 0 K, with the film strained to the substrate. Indices are on the axes of each space group's standard setting. Each crystal was relaxed beforehand in r²SCAN+rVV10 in VASP. The learned potential PET-MAD ranked its faces and endings, and with D3 chose the arrangement, and but for magnetic metals and some other magnets set the film's thinning and inner displacements and each slab's far face, which DFT holds as they are. r²SCAN+rVV10 in our DFT code (PAW, 480 eV, dipole correction) relaxed up to 6 Å on each side of the interface, and the same atoms of each slab alone, for up to three pairs of endings. The values are those of the pair with the highest work of separation less the cost of its two cuts, which is the potential's less what the bare slabs gain in DFT. Band edges are those of the unstrained bulk crystals in HSE06, plus any spin–orbit shift, lined up by the atoms' potentials in each slab's middle, and followed to the interface along any field there. The spin–orbit shifts of LaAsTe are HSE06's own, on that build. They're how far the whole zone's edges move, against the mean potential, when the coupling is turned on.", "check_against_measurements": {"summary": "The barriers were compared with published measurements on 249 pairs, whatever face was measured and with a pair's two barriers related by its measured gap, and were 0.45 eV off for electrons and 0.53 for holes (root mean square), with the largest misses on wide gaps. Their differences between two substrates under one metal beat predicting none, though for electrons only narrowly without the gaps of over 5 eV, but those between two metals on one substrate didn't: they were 0.44 eV off against 0.38, though 70% of those measured at 0.2 eV or more had the right sign. The works were compared with those of 62 pairs, mostly from liquid drops on ceramics or glass and then raised by 28% (the median by which the solid metals' calculated surface energies exceed their liquids' measured surface tensions), and were 0.76 J/m² too high on average, most of all on nitrides, SiC and diamond, and their differences were worse than predicting none (1.04 against 0.54 J/m²). The dipole is unchecked. Where two metals' barriers were calculated to differ by 0.65 eV or more, the measured difference was typically a third of that, so a ranking of metals is the calculation's, and may not hold in real contacts. The 25 electron barriers that were calculated at 0.6 eV or less, with 1.5 eV or more for holes, were 0.5 eV too low on average. About a fifth of the library was added after this comparison: most of its magnets, ordered alloys and semimetals, every crystal of over 24 atoms, and those with Pr, Nd or a noble gas. Eleven electron barriers with those metals, seven of them Cr's, were then 0.77 eV off, or 0.43 without Cr on BN, which was 2.2 eV too low. Three more were stopped unfinished.", "properties": {"electron barrier": {"bar": "missed, with an error in a change of substrate of 0.63 eV, against a bar of 0.40 and 1.31 for predicting no change", "least_change_taken_as_resolved": "0.65 eV"}, "hole barrier": {"bar": "missed, with an error in a change of substrate of 0.80 eV, against a bar of 0.40 and 1.71 for predicting no change", "least_change_taken_as_resolved": "0.8 eV"}}, "failed": {"a barrier's change between two metals on one substrate": "an error of 0.44 eV, against a bar of 0.40 and 0.38 for predicting no change", "work of separation": "an error in a change of 1.04 J/m², against a bar of 0.45 and 0.54 for predicting no change"}}, "known_limit": "Against measurements of liquid metals on crystals with a gap, this method's works of separation did worse than predicting no change. They are those of ideal, clean faces, and can be many times the measured ones, above all on diamond, SiC and nitrides.", "warnings": ["Nothing tests how far the two crystals would react in time, or whether this interface could be grown. Other faces, endings or oxygen contents can give very different values."], "caution": "Some of these results are doubtful; see the notes after them.", "substrate": {"formula": "LaAsTe", "space_group": "Pnma", "lattice_lengths_A": [7.898, 4.183, 10.36], "face": "(101)", "cells_in_the_ending": 1, "outer_planes_before_relaxing": "LaTe, Te at 1.2 Å, LaAs at 2.0 Å, As at 2.5 Å", "on_the_relaxed_bare_face": "each element's outermost atom lies at a depth of 0.0 Å for Te, 0.4 Å for La and 2.1 Å for As", "hse06_gap_eV": 0.4, "r2scan_rvv10_gap_without_spin_orbit_coupling_eV": 0.27, "spin_orbit_coupling_included": true, "bare_ionisation_energy_eV": 4.15, "bare_electron_affinity_eV": 3.75}, "film": {"formula": "Cu", "space_group": "Fm-3m", "lattice_lengths_A": [3.569, 3.569, 3.569], "face": "(111)", "cells_in_the_ending": 1, "outer_planes_before_relaxing": "Cu, Cu at 2.1 Å", "note": "The lattice lengths are the unstrained crystal's, and the bare levels the strained film's.", "bare_work_function_eV": 5.0}, "fit": "10 cells of Cu(111) on 1 of LaAsTe(101), with [1-21] along [010], in 54.5 Å² and 108 atoms; the film is strained by +3.2% and −4.3% in the plane and +0.5% along its normal", "values": {"electron_barrier_eV": 0.13, "hole_barrier_eV": 0.28, "work_of_separation_J_per_m2": 1.15, "shortest_distance_across_A": 2.57, "interface_dipole_eV": 1.13}, "standard_errors": {"electron_barrier_eV": 0.2, "hole_barrier_eV": 0.2, "interface_dipole_eV": 0.2}, "definitions": {"electron_barrier_eV": "The substrate's conduction edge less the Fermi level.", "hole_barrier_eV": "The Fermi level less the substrate's valence edge.", "work_of_separation_J_per_m2": "The energy to part the interface into two relaxed slabs, with the film still strained.", "shortest_distance_across_A": "The shortest distance between an atom of the substrate and one of the film.", "interface_dipole_eV": "How far joining raises the film's levels against the substrate's, from where a common vacuum level puts them.", "standard_errors": "Rough allowances for tied endings, a field in a slab, charge in r²SCAN's bands or a semimetal's gap on the k-mesh. They aren't statistical, and leave out the method's own error."}, "search": ["the learned potential PET-MAD, with D3's dispersion, relaxed 32 placings, and has a work of separation of 1.28 J/m² for this one", "LaAsTe ends, before relaxing and in one cell of its face, in LaTe, Te at 1.2 Å, LaAs at 2.0 Å, As at 2.5 Å"], "other_endings": [], "bonding": "shortest distance across 2.57 Å (Cu–Te, the film's atom first); contacts within 1.17 times their covalent radii and 0.7 Å of both atoms' shortest: Cu–Te 11.0 per nm² at 2.57–2.85 Å, Cu–La 5.5 per nm² at 2.70–3.28 Å", "structure": {"cell_A": [[4.183, 0.0, 0.0], [0.0, 13.027, 0.0], [0.0, 0.0, 50.4]], "symbols": "Te La Te As La As As La As Te La Te Te La Te As La As As La As Te La Te Te La Te As La As As La As Te La Te Te La Te As La As As La As Te La Te Cu Cu Cu Cu Cu Cu Cu Cu Cu Cu Cu Cu Cu Cu Cu Cu Cu Cu Cu Cu Cu Cu Cu Cu Cu Cu Cu Cu Cu Cu Cu Cu Cu Cu Cu Cu Cu Cu Cu Cu Cu Cu Cu Cu Cu Cu Cu Cu Cu Cu Cu Cu Cu Cu Cu Cu Cu Cu Cu Cu", "substrate_atoms": 48, "positions_from_the_learned_potential_A": [[3.12, 1.3, 6.94], [1.03, 3.66, 7.47], [1.06, 6.74, 8.18], [3.13, 10.32, 9.0], [1.04, 12.83, 9.04], [3.12, 4.44, 9.57], [1.04, 2.94, 10.25], [3.14, 7.63, 10.48], [1.04, 10.19, 10.53], [3.14, 0.51, 11.41], [3.14, 3.69, 12.54], [1.05, 6.17, 12.6], [3.14, 9.54, 13.33], [1.05, 12.01, 13.39], [1.05, 2.14, 14.49], [3.14, 5.56, 15.31], [1.05, 8.07, 15.35], [3.14, 12.71, 15.79], [1.05, 11.23, 16.42], [3.14, 2.85, 16.86], [1.05, 5.35, 16.9], [3.14, 8.78, 17.72], [3.14, 11.93, 18.82], [1.05, 1.38, 18.88], [3.14, 4.75, 19.61], [1.05, 7.22, 19.67], [1.05, 10.38, 20.77], [3.14, 0.77, 21.59], [1.05, 3.28, 21.63], [3.14, 7.92, 22.07], [1.05, 6.44, 22.7], [3.14, 11.09, 23.15], [1.05, 0.56, 23.18], [3.14, 3.99, 24.0], [3.14, 7.14, 25.1], [1.05, 9.62, 25.16], [3.14, 12.99, 25.89], [1.05, 2.43, 25.95], [1.05, 5.64, 27.12], [3.13, 9.1, 28.05], [1.05, 11.56, 28.11], [3.13, 3.2, 28.21], [1.03, 1.72, 28.79], [3.14, 6.48, 29.43], [1.04, 8.93, 29.64], [3.15, 11.91, 30.87], [3.12, 2.18, 30.95], [1.05, 4.79, 31.14], [3.92, 6.36, 43.46], [0.33, 5.06, 41.43], [3.01, 5.06, 39.39], [3.6, 6.4, 37.33], [0.0, 5.11, 35.31], [2.69, 5.05, 33.27], [3.92, 8.97, 43.46], [0.33, 7.67, 41.43], [3.01, 7.66, 39.39], [3.59, 8.97, 37.28], [0.01, 7.68, 35.22], [2.69, 7.7, 33.18], [1.83, 7.66, 43.46], [2.42, 6.36, 41.43], [0.92, 6.36, 39.39], [1.5, 7.69, 37.31], [2.1, 6.4, 35.27], [0.59, 6.41, 33.19], [3.92, 11.57, 43.46], [0.33, 10.27, 41.43], [3.01, 10.27, 39.39], [3.58, 11.54, 37.32], [4.17, 10.27, 35.18], [2.68, 10.27, 33.07], [1.83, 10.27, 43.46], [2.42, 8.97, 41.43], [0.92, 8.97, 39.39], [1.49, 10.26, 37.31], [2.08, 9.0, 35.2], [0.6, 8.96, 33.1], [3.92, 1.15, 43.46], [0.33, 12.88, 41.43], [3.01, 12.88, 39.39], [3.62, 1.12, 37.38], [0.0, 12.82, 35.3], [2.69, 12.93, 33.25], [1.83, 12.88, 43.46], [2.42, 11.57, 41.43], [0.92, 11.57, 39.39], [1.5, 12.82, 37.37], [2.08, 11.54, 35.22], [0.59, 11.59, 33.11], [3.92, 3.76, 43.46], [0.33, 2.46, 41.43], [3.01, 2.45, 39.39], [3.62, 3.78, 37.38], [0.06, 2.45, 35.43], [2.67, 2.43, 33.6], [1.83, 2.45, 43.46], [2.42, 1.15, 41.43], [0.92, 1.15, 39.39], [1.54, 2.45, 37.38], [2.11, 1.05, 35.42], [0.62, 1.17, 33.36], [1.83, 5.06, 43.46], [2.42, 3.76, 41.43], [0.92, 3.76, 39.39], [1.51, 5.11, 37.38], [2.11, 3.84, 35.42], [0.58, 3.67, 33.4]], "relaxed_positions_A": [[3.12, 1.3, 6.94], [1.03, 3.66, 7.47], [1.06, 6.74, 8.18], [3.13, 10.32, 9.0], [1.04, 12.83, 9.04], [3.12, 4.44, 9.57], [1.04, 2.94, 10.25], [3.14, 7.63, 10.48], [1.04, 10.19, 10.53], [3.14, 0.51, 11.41], [3.14, 3.69, 12.54], [1.05, 6.17, 12.6], [3.14, 9.54, 13.33], [1.05, 12.01, 13.39], [1.05, 2.14, 14.49], [3.14, 5.56, 15.31], [1.05, 8.07, 15.35], [3.14, 12.71, 15.79], [1.05, 11.23, 16.42], [3.14, 2.85, 16.86], [1.05, 5.35, 16.9], [3.14, 8.78, 17.72], [3.14, 11.93, 18.82], [1.05, 1.38, 18.88], [3.14, 4.75, 19.61], [1.05, 7.22, 19.67], [1.05, 10.38, 20.77], [3.14, 0.77, 21.59], [1.05, 3.28, 21.63], [3.14, 7.92, 22.07], [1.05, 6.44, 22.7], [3.14, 11.09, 23.15], [1.05, 0.56, 23.18], [3.14, 3.99, 24.0], [3.14, 7.14, 25.1], [1.05, 9.62, 25.16], [3.14, 12.99, 25.89], [1.05, 2.43, 25.95], [1.04, 5.61, 27.09], [3.13, 9.08, 27.95], [1.03, 11.59, 28.11], [3.14, 3.17, 28.22], [1.02, 1.71, 28.79], [3.13, 6.45, 29.41], [1.02, 8.92, 29.58], [3.1, 11.89, 30.85], [3.11, 2.16, 30.97], [1.03, 4.77, 31.14], [3.92, 6.35, 43.55], [0.33, 5.05, 41.51], [3.01, 5.05, 39.48], [3.61, 6.38, 37.4], [0.02, 5.09, 35.35], [2.71, 5.04, 33.29], [3.92, 8.96, 43.55], [0.33, 7.65, 41.51], [3.01, 7.65, 39.48], [3.6, 8.96, 37.35], [0.01, 7.66, 35.27], [2.71, 7.68, 33.23], [1.83, 7.65, 43.55], [2.42, 6.35, 41.51], [0.92, 6.35, 39.48], [1.52, 7.68, 37.37], [2.11, 6.38, 35.32], [0.61, 6.39, 33.22], [3.92, 11.56, 43.55], [0.33, 10.26, 41.51], [3.01, 10.26, 39.48], [3.6, 11.52, 37.38], [4.18, 10.26, 35.23], [2.7, 10.25, 33.11], [1.83, 10.26, 43.55], [2.42, 8.96, 41.51], [0.92, 8.96, 39.48], [1.5, 10.24, 37.37], [2.09, 8.98, 35.25], [0.62, 8.95, 33.16], [3.92, 1.14, 43.55], [0.33, 12.87, 41.51], [3.01, 12.86, 39.48], [3.64, 1.11, 37.44], [0.01, 12.8, 35.35], [2.7, 12.9, 33.28], [1.83, 12.86, 43.55], [2.42, 11.56, 41.51], [0.92, 11.56, 39.48], [1.52, 12.81, 37.43], [2.08, 11.52, 35.26], [0.61, 11.58, 33.14], [3.92, 3.74, 43.55], [0.33, 2.44, 41.51], [3.01, 2.44, 39.48], [3.64, 3.77, 37.45], [0.06, 2.44, 35.48], [2.69, 2.41, 33.63], [1.83, 2.44, 43.55], [2.42, 1.14, 41.51], [0.92, 1.14, 39.48], [1.56, 2.44, 37.44], [2.12, 1.04, 35.47], [0.63, 1.14, 33.42], [1.83, 5.05, 43.55], [2.42, 3.75, 41.51], [0.92, 3.74, 39.48], [1.53, 5.09, 37.43], [2.13, 3.82, 35.46], [0.6, 3.66, 33.42]], "largest_force_eV_per_A": 0.029}, "notes_on_the_results": {"warnings": ["The Fermi level has reached r²SCAN's own conduction band, whose carriers hold it back, so the barriers are less sure. The edges are read just behind the relaxed atoms.", "The comparison with measurements had no search of the whole zone, and took every spin–orbit shift from r²SCAN, so it doesn't test how the edges of LaAsTe are found here."]}, "run_times": ["structure search with the learned potential PET-MAD and D3 (108 atoms): 261 s on 16 vCPUs (AMD EPYC).", "r²SCAN+rVV10 potentials and edges of a bulk crystal in our DFT code (12 atoms): 10 s on 16 vCPUs (Intel Xeon).", "HSE06 band edges of a bulk crystal in our DFT code (12 atoms): 24 s on 16 vCPUs (AMD EPYC).", "r²SCAN+rVV10 relaxation of a slab in our DFT code, 3 runs (48 to 108 atoms): 56 to 985 s each on 16 vCPUs (AMD EPYC, Intel Xeon).", "r²SCAN+rVV10 single point of a slab in our DFT code (108 atoms): 378 s on 60 vCPUs (Intel Xeon).", "r²SCAN+rVV10 single point of a slab in our DFT code, 2 runs (48 to 60 atoms): 70 to 80 s each on 16 vCPUs (AMD EPYC, Intel Xeon).", "HSE06 band edges of LaAsTe, at listed points and over the zone, in our DFT code (12 atoms): 36 s on 16 vCPUs (AMD EPYC).", "HSE06 band edges of LaAsTe over the zone, without and with spin–orbit coupling, each started from r²SCAN, in our DFT code (12 atoms): 912 s on 16 vCPUs (Intel Xeon)."]}